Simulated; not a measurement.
{"material": "I23 Bi₁₂SiO₂₀(110) on P-4m2 AlGaAs₂(112) [zincblende (110)]", "family": "junctions of semiconductors and insulators", "design": {"substrate": "AlGaAs2", "film": "Bi12SiO20", "fit": 1}, "method": "One abrupt interface between two stoichiometric slabs in vacuum, at 0 K, with the film strained to the substrate. Indices are on the axes of each space group's standard setting. Each crystal was relaxed beforehand in r²SCAN+rVV10 in VASP. The learned potential PET-MAD ranked its faces and endings, and with D3 chose the arrangement, and but for magnetic metals and some other magnets set the film's thinning and inner displacements and each slab's far face, which DFT holds as they are. r²SCAN+rVV10 in our DFT code (PAW, 480 eV, dipole correction) relaxed up to 6 Å on each side of the interface, and the same atoms of each slab alone, for up to three pairs of endings. The values are those of the pair with the highest work of separation less the cost of its two cuts, which is the potential's less what the bare slabs gain in DFT. Band edges are those of the unstrained bulk crystals in HSE06, plus any spin–orbit shift, lined up by the atoms' potentials in each slab's middle, and followed to the interface along any field there. The spin–orbit shifts of Bi₁₂SiO₂₀ are HSE06's own, on that build. They're how far the whole zone's edges move, against the mean potential, when the coupling is turned on. The spin–orbit shifts of AlGaAs₂ are from r²SCAN in VASP.", "check_against_measurements": {"summary": "The valence offsets were compared with published measurements on 103 pairs, whatever face was measured, and the conduction offsets on 40, many of them derived from measured gaps. They were 0.91 and 0.93 eV off (root mean square). Half of the valence offsets were within 0.38 eV, but 19 missed by over 1 eV, and the worst by 3.9 eV. Sorted afterwards, those with a face that is said to be made neutral by a partly filled plane, or with a warning of a field, did no better than predicting no change, and those with a gap of over 6 eV were about 1.2 eV off. The work and the dipole are unchecked. About a fifth of the library was added after this comparison: most of its magnets, ordered alloys and semimetals, every crystal of over 24 atoms, and those with Pr, Nd or a noble gas.", "properties": {"valence offset": {"bar": "missed, with a mean error in a change of 0.92 eV, against a bar of 0.35 and 1.76 for predicting no change", "least_change_taken_as_resolved": "0.95 eV"}, "conduction offset": {"bar": "missed, with a mean error in a change of 0.70 eV, against a bar of 0.35 and 1.42 for predicting no change", "least_change_taken_as_resolved": "0.95 eV"}}}, "warnings": ["AlGaAs₂ is a small ordered cell, which stands for a crystal whose mixed atoms are usually disordered. Its gap and band edges may differ from a random one's by a few tenths of an eV.", "Only those faces of Bi₁₂SiO₂₀ that have small cells were tried, so it may have one of lower energy.", "Nothing tests how far the two crystals would react in time, or whether this interface could be grown. Other faces, endings or oxygen contents can give very different values."], "caution": "Some of these results are doubtful; see the notes after them.", "substrate": {"formula": "AlGaAs2", "space_group": "P-4m2", "lattice_lengths_A": [3.996, 3.996, 5.672], "face": "(112)", "cells_in_the_ending": 1, "outer_planes_before_relaxing": "AlGaAs₂, AlGaAs₂ at 2.0 Å", "on_the_relaxed_bare_face": "each element's outermost atom lies at a depth of 0.0 Å for As, 0.7 Å for Ga and 0.7 Å for Al", "hse06_gap_eV": 1.75, "r2scan_rvv10_gap_without_spin_orbit_coupling_eV": 1.46, "spin_orbit_coupling_included": true, "bare_ionisation_energy_eV": 5.46, "bare_electron_affinity_eV": 3.72}, "film": {"formula": "Bi12SiO20", "space_group": "I23", "lattice_lengths_A": [10.07, 10.07, 10.07], "face": "(110)", "cells_in_the_ending": 1, "outer_planes_before_relaxing": "Bi, O₄ at 0.9 Å, Bi₂ at 1.3 Å, O₂ at 1.9 Å (the cut goes through a plane of Bi₂, and leaves it partly filled, with Bi)", "on_the_relaxed_bare_face": "each element's outermost atom lies at a depth of 0.0 Å for Bi, 0.3 Å for O and 3.5 Å for Si", "note": "The lattice lengths are the unstrained crystal's, and the bare levels the strained film's.", "hse06_gap_eV": 3.2, "r2scan_rvv10_gap_without_spin_orbit_coupling_eV": 2.82, "spin_orbit_coupling_included": true, "bare_ionisation_energy_eV": 6.11, "bare_electron_affinity_eV": 2.91}, "fit": "2 cells of Bi₁₂SiO₂₀(110) on 3 of AlGaAs₂(112), with [001] along [20-1], in 135.7 Å² and 330 atoms; the film is strained by −2.6% and −2.8% in the plane and +2.5% along its normal", "values": {"valence_offset_eV": -2.04, "conduction_offset_eV": -0.58, "work_of_separation_J_per_m2": 0.68, "shortest_distance_across_A": 1.78, "interface_dipole_eV": -1.39, "alignment": "staggered (type II), with the lower conduction edge in Bi₁₂SiO₂₀ and the higher valence edge in AlGaAs₂"}, "standard_errors": {}, "definitions": {"valence_offset_eV": "The film's valence edge less the substrate's.", "conduction_offset_eV": "The film's conduction edge less the substrate's.", "work_of_separation_J_per_m2": "The energy to part the interface into two relaxed slabs, with the film still strained.", "shortest_distance_across_A": "The shortest distance between an atom of the substrate and one of the film.", "interface_dipole_eV": "How far joining raises the film's levels against the substrate's, from where a common vacuum level puts them."}, "search": ["the learned potential PET-MAD, with D3's dispersion, relaxed 32 placings, and has a work of separation of 0.66 J/m² for this one", "AlGaAs₂ ends, before relaxing and in one cell of its face, in AlGaAs₂, AlGaAs₂ at 2.0 Å", "Bi₁₂SiO₂₀ ends, before relaxing and in one cell of its face, in Bi, O₄ at 0.9 Å, Bi₂ at 1.3 Å, O₂ at 1.9 Å (the cut goes through a plane of Bi₂, and leaves it partly filled, with Bi)", "AlGaAs₂'s indices are on its ordered cell's axes, and its (112) is the (110) face of its parent zincblende", "Bi₁₂SiO₂₀ is chiral, and the search may have laid it in either hand"], "other_endings": [], "bonding": "shortest distance across 1.78 Å (O–Al, the film's atom first); contacts within 1.17 times their covalent radii and 0.7 Å of both atoms' shortest: O–Al 1.5 per nm² at 1.78–1.80 Å, O–Ga 1.5 per nm² at 1.91–1.92 Å, Bi–As 2.2 per nm² at 2.84–2.91 Å, Bi–Al 0.7 per nm² at 3.01 Å", "structure": {"cell_A": [[5.651, 8.007, 0.0], [-11.302, 8.007, 0.0], [0.0, 0.0, 57.6]], "symbols": "As Ga Al As As Ga Al As As Ga Al As As Ga Al As As Ga Al As As Ga Al As As Ga Al As As Ga Al As As Ga Al As As Ga Al As As Ga Al As As Ga Al As As Ga Al As As Ga Al As As Ga Al As As Ga Al As As Ga Al As As Ga Al As As Ga Al As As Ga Al As As Ga Al As As Ga Al As As Ga Al As As Ga Al As As Ga Al As As Ga Al As As Ga Al As As Ga Al As As Ga Al As As Ga Al As As Ga Al As As Ga Al As As Ga Al As Bi O O O O Bi Bi O O O Bi Bi Bi O Si O O O O O Bi Bi Bi O O O Bi Bi O O O O Bi Bi O O O O Bi Bi O O O Bi Bi Bi O Si O O O O O Bi Bi Bi O O O Bi Bi O O O O Bi Bi O O O O Bi Bi O O O Bi Bi Bi O Si O O O O O Bi Bi Bi O O O Bi Bi O O O O Bi Bi O O O O Bi Bi O O O Bi Bi Bi O Si O O O O O Bi Bi Bi O O O Bi Bi O O O O Bi Bi O O O O Bi Bi O O O Bi Bi Bi O Si O O O O O Bi Bi Bi O O O Bi Bi O O O O Bi Bi O O O O Bi Bi O O O Bi Bi Bi O Si O O O O O Bi Bi Bi O O O Bi Bi O O O O Bi", "substrate_atoms": 132, "positions_from_the_learned_potential_A": [[-1.61, 9.97, 7.01], [-6.07, 11.96, 7.69], [5.23, 7.97, 7.68], [-7.23, 5.96, 7.02], [-9.88, 7.96, 9.25], [-2.81, 9.96, 9.17], [-2.81, 13.97, 9.14], [-4.23, 11.97, 9.26], [-7.1, 5.95, 11.21], [-5.67, 15.96, 11.26], [-5.66, 11.97, 11.26], [-1.43, 9.97, 11.23], [-4.24, 11.96, 13.24], [-2.83, 13.96, 13.24], [-2.83, 9.96, 13.24], [-9.89, 7.96, 13.24], [-1.41, 9.96, 15.24], [-5.65, 11.97, 15.24], [-5.65, 15.97, 15.24], [-7.06, 5.96, 15.24], [-9.89, 7.97, 17.24], [-2.83, 9.97, 17.24], [-2.83, 13.97, 17.24], [-4.24, 11.98, 17.25], [-7.06, 5.97, 19.24], [-5.65, 15.98, 19.25], [-5.65, 11.98, 19.25], [-1.41, 9.98, 19.25], [-4.24, 11.99, 21.25], [-2.83, 13.99, 21.25], [-2.83, 9.99, 21.25], [-9.89, 7.99, 21.25], [-1.44, 10.03, 23.25], [-5.6, 11.95, 23.35], [-5.62, 15.96, 23.29], [-7.11, 5.97, 23.31], [-9.89, 7.88, 25.31], [-2.82, 10.03, 25.3], [-2.82, 13.91, 25.41], [-4.35, 11.97, 25.54], [-6.98, 6.07, 27.36], [-5.77, 8.38, 27.06], [-6.24, 11.98, 27.5], [-1.25, 9.96, 27.23], [-7.26, 9.97, 7.01], [-0.42, 3.95, 7.69], [-0.42, 7.97, 7.68], [4.07, 5.96, 7.02], [1.42, 7.96, 9.25], [-8.46, 9.96, 9.17], [2.84, 5.96, 9.14], [1.42, 3.96, 9.26], [-7.1, 13.96, 11.21], [-0.02, 7.95, 11.26], [-0.01, 3.96, 11.26], [-7.08, 9.97, 11.23], [1.41, 3.95, 13.24], [2.83, 5.95, 13.24], [-8.48, 9.96, 13.24], [1.41, 7.96, 13.24], [-7.06, 9.96, 15.24], [0.0, 3.96, 15.24], [-0.0, 7.96, 15.24], [-7.06, 13.97, 15.24], [1.41, 7.97, 17.24], [-8.48, 9.97, 17.24], [2.83, 5.97, 17.24], [1.41, 3.97, 17.25], [-7.06, 13.98, 19.24], [-0.0, 7.98, 19.25], [0.0, 3.97, 19.25], [-7.06, 9.98, 19.25], [1.41, 3.98, 21.25], [2.83, 5.98, 21.25], [-8.48, 9.99, 21.25], [1.41, 7.99, 21.25], [-7.07, 9.96, 23.24], [-0.03, 3.99, 23.18], [-0.07, 8.01, 23.16], [-7.02, 13.97, 23.22], [1.44, 7.93, 25.06], [-8.47, 9.88, 25.28], [2.9, 5.99, 25.23], [1.54, 3.97, 25.06], [3.89, 6.07, 27.4], [-5.67, 15.8, 27.32], [-0.43, 3.99, 26.33], [-7.57, 9.94, 27.47], [-1.61, 1.96, 7.01], [-0.42, 11.96, 7.69], [-6.07, 7.97, 7.68], [-1.58, 5.96, 7.02], [-4.23, 7.96, 9.25], [2.84, 9.96, 9.17], [-2.81, 5.96, 9.14], [-4.23, 3.96, 9.26], [-1.45, 5.95, 11.21], [-5.67, 7.95, 11.26], [-0.01, 11.97, 11.26], [-1.43, 1.96, 11.23], [-4.24, 3.95, 13.24], [-2.83, 5.95, 13.24], [2.83, 9.96, 13.24], [-4.24, 7.96, 13.24], [-1.41, 1.96, 15.24], [0.0, 11.97, 15.24], [-5.65, 7.96, 15.24], [-1.41, 5.96, 15.24], [-4.24, 7.97, 17.24], [2.83, 9.97, 17.24], [-2.83, 5.97, 17.24], [-4.24, 3.97, 17.25], [-1.41, 5.97, 19.24], [-5.65, 7.98, 19.25], [0.0, 11.98, 19.25], [-1.41, 1.97, 19.25], [-4.24, 3.98, 21.25], [-2.83, 5.98, 21.25], [2.83, 9.99, 21.25], [-4.24, 7.99, 21.25], [-1.4, 1.95, 23.22], [-5.66, 4.01, 23.28], [-5.67, 7.96, 23.23], [-1.45, 6.0, 23.24], [-4.24, 8.04, 25.18], [2.74, 9.98, 25.16], [-2.86, 6.01, 25.26], [-4.23, 4.0, 25.31], [-1.51, 5.94, 27.31], [-0.28, 7.87, 26.7], [-5.58, 4.03, 27.39], [-1.44, 1.87, 27.08], [-2.48, 4.41, 50.59], [-3.12, 2.23, 50.33], [-0.72, 3.51, 50.01], [2.37, 4.63, 49.73], [4.97, 8.32, 49.7], [0.59, 10.68, 49.36], [-1.45, 8.0, 49.25], [-1.82, 5.98, 49.23], [-3.62, 4.12, 48.72], [0.85, 7.29, 48.4], [-1.52, 1.9, 48.73], [0.68, 4.81, 48.53], [-4.55, 6.11, 48.12], [0.81, 2.6, 48.03], [1.36, 8.12, 47.1], [-6.03, 4.95, 47.03], [-10.42, 8.05, 47.16], [0.88, 9.71, 47.3], [2.99, 8.08, 46.97], [-3.58, 5.77, 46.22], [1.31, 2.01, 46.09], [-1.44, 6.29, 45.91], [-3.32, 3.33, 45.71], [0.73, 7.53, 45.71], [-0.75, 2.01, 45.43], [0.59, 4.24, 45.18], [2.3, 5.39, 44.91], [4.08, 8.27, 44.65], [0.59, 11.57, 44.54], [-1.98, 7.58, 44.33], [-2.22, 4.5, 44.25], [2.49, 9.7, 44.21], [-7.88, 8.82, 43.48], [-0.53, 3.61, 43.42], [-0.33, 5.69, 42.7], [-6.48, 7.51, 42.66], [-0.84, 0.76, 42.57], [2.06, 4.53, 42.37], [-2.21, 6.72, 42.26], [-4.31, 4.08, 41.98], [0.84, 10.09, 41.7], [-0.84, 8.08, 41.5], [-1.94, 3.33, 41.15], [1.24, 6.05, 41.19], [3.44, 8.84, 41.0], [1.26, 2.05, 40.81], [-4.84, 6.64, 40.7], [-1.44, 4.12, 39.8], [-0.36, 0.95, 39.78], [-4.79, 4.08, 39.81], [-1.98, 5.67, 39.86], [0.19, 4.13, 39.73], [-9.24, 9.76, 38.9], [-4.28, 5.99, 38.78], [1.38, 10.31, 38.6], [-0.52, 7.3, 38.41], [-2.02, 3.38, 38.44], [2.09, 6.01, 38.1], [3.41, 8.26, 37.9], [-0.52, 1.39, 37.61], [1.25, 4.26, 37.35], [-2.23, 7.56, 37.23], [-4.8, 3.57, 37.02], [-7.87, 8.5, 36.95], [-0.34, 5.7, 36.91], [-2.23, 4.82, 36.18], [-6.18, 7.61, 36.12], [2.5, 9.69, 35.4], [-0.83, 3.51, 35.35], [1.99, 4.77, 35.27], [4.89, 8.53, 35.07], [0.61, 10.72, 34.96], [-1.49, 8.08, 34.68], [-1.98, 6.08, 34.4], [-3.66, 4.05, 34.13], [0.98, 7.29, 33.93], [-1.59, 2.09, 33.91], [0.62, 4.85, 33.72], [-4.5, 6.0, 33.5], [0.88, 2.58, 33.4], [1.33, 8.07, 32.53], [2.53, 5.05, 32.59], [-10.49, 7.95, 32.33], [0.7, 9.56, 32.64], [2.97, 8.15, 32.28], [-3.65, 5.88, 31.62], [-9.81, 9.95, 31.5], [-1.49, 6.26, 31.37], [-3.89, 3.43, 30.72], [0.74, 7.23, 31.27], [-0.9, 2.04, 30.79], [0.54, 4.32, 30.96], [2.25, 5.45, 30.52], [3.6, 8.43, 30.08], [-5.11, 4.14, 29.1], [-2.05, 7.68, 29.94], [-2.19, 4.42, 29.89], [2.01, 9.64, 29.66], [-0.49, 3.47, 29.25], [-5.31, 12.42, 50.59], [-5.94, 10.24, 50.33], [-3.55, 11.51, 50.01], [-6.11, 4.63, 49.73], [-3.51, 8.32, 49.7], [-7.89, 10.68, 49.36], [-9.92, 8.0, 49.25], [-4.64, 13.98, 49.23], [-6.44, 12.13, 48.72], [-7.63, 7.29, 48.4], [-4.35, 9.91, 48.73], [-2.15, 12.82, 48.53], [3.92, 6.11, 48.12], [-2.01, 10.61, 48.03], [-7.12, 8.12, 47.1], [2.44, 4.95, 47.03], [-1.94, 8.05, 47.16], [-7.59, 9.71, 47.3], [-5.49, 8.08, 46.97], [-6.4, 13.78, 46.22], [-1.51, 10.01, 46.09], [-4.27, 14.3, 45.91], [-6.15, 11.34, 45.71], [-7.75, 7.53, 45.71], [-3.58, 10.02, 45.43], [-2.23, 12.24, 45.18], [-6.17, 5.39, 44.91], [-4.4, 8.27, 44.65], [-7.89, 11.57, 44.54], [-10.45, 7.58, 44.33], [-5.05, 12.51, 44.25], [-5.99, 9.7, 44.21], [0.6, 8.82, 43.48], [-3.35, 11.62, 43.42], [-3.15, 13.7, 42.7], [2.0, 7.51, 42.66], [-3.66, 8.77, 42.57], [-0.76, 12.53, 42.37], [-5.04, 14.72, 42.26], [-7.14, 12.09, 41.98], [-7.64, 10.09, 41.7], [-9.32, 8.08, 41.5], [-4.77, 11.34, 41.15], [-7.24, 6.05, 41.19], [-5.04, 8.84, 41.0], [-1.56, 10.06, 40.81], [3.64, 6.64, 40.7], [-4.27, 12.12, 39.8], [-3.19, 8.96, 39.78], [-7.61, 12.09, 39.81], [-4.8, 13.67, 39.86], [-2.63, 12.14, 39.73], [-0.76, 9.76, 38.9], [4.19, 5.99, 38.78], [-7.1, 10.31, 38.6], [-9.0, 7.3, 38.41], [-4.85, 11.39, 38.44], [-6.39, 6.01, 38.1], [-5.07, 8.26, 37.9], [-3.35, 9.4, 37.61], [-1.57, 12.27, 37.35], [-5.06, 15.57, 37.23], [-7.63, 11.58, 37.02], [0.6, 8.5, 36.95], [-3.16, 13.7, 36.91], [-5.05, 12.83, 36.18], [2.3, 7.61, 36.12], [-5.98, 9.69, 35.4], [-3.65, 11.52, 35.35], [-6.49, 4.77, 35.27], [-3.59, 8.53, 35.07], [-7.86, 10.72, 34.96], [-9.96, 8.08, 34.68], [-4.79, 14.09, 34.42], [-6.48, 12.07, 34.12], [-7.61, 7.36, 33.89], [-4.39, 10.05, 33.89], [-2.24, 12.83, 33.68], [4.28, 6.07, 33.46], [-2.06, 10.65, 33.34], [-7.17, 8.11, 32.51], [-6.09, 4.93, 32.42], [-1.99, 8.12, 32.56], [-7.75, 9.65, 32.55], [-5.55, 8.13, 32.35], [-6.29, 13.54, 31.49], [-1.39, 9.87, 31.49], [-4.39, 14.61, 30.65], [-6.26, 11.38, 31.05], [-7.86, 7.37, 31.2], [-3.58, 9.93, 30.68], [-2.47, 12.33, 30.47], [-6.58, 5.68, 30.22], [-4.14, 7.94, 30.11], [-8.14, 11.52, 30.28], [-10.77, 7.94, 29.14], [-5.43, 12.02, 29.12], [-4.47, 9.02, 28.28], [-3.38, 11.06, 28.8]], "relaxed_positions_A": [[-1.61, 9.97, 7.01], [-6.07, 11.96, 7.69], [5.23, 7.97, 7.68], [-7.23, 5.96, 7.02], [-9.88, 7.96, 9.25], [-2.81, 9.96, 9.17], [-2.81, 13.97, 9.14], [-4.23, 11.97, 9.26], [-7.1, 5.95, 11.21], [-5.67, 15.96, 11.26], [-5.66, 11.97, 11.26], [-1.43, 9.97, 11.23], [-4.24, 11.96, 13.24], [-2.83, 13.96, 13.24], [-2.83, 9.96, 13.24], [-9.89, 7.96, 13.24], [-1.41, 9.96, 15.24], [-5.65, 11.97, 15.24], [-5.65, 15.97, 15.24], [-7.06, 5.96, 15.24], [-9.89, 7.97, 17.24], [-2.83, 9.97, 17.24], [-2.83, 13.97, 17.24], [-4.24, 11.98, 17.25], [-7.06, 5.97, 19.24], [-5.65, 15.98, 19.25], [-5.65, 11.98, 19.25], [-1.41, 9.98, 19.25], [-4.24, 11.99, 21.25], [-2.83, 13.99, 21.25], [-2.83, 9.99, 21.25], [-9.89, 7.99, 21.25], [-1.44, 10.03, 23.26], [-5.59, 11.95, 23.35], [-5.62, 15.95, 23.29], [-7.11, 5.97, 23.31], [-9.89, 7.89, 25.32], [-2.8, 10.03, 25.33], [-2.81, 13.92, 25.4], [-4.35, 11.98, 25.55], [-6.95, 6.1, 27.35], [-5.75, 8.39, 27.05], [-6.24, 12.01, 27.5], [-1.22, 9.94, 27.28], [-7.26, 9.97, 7.01], [-0.42, 3.95, 7.69], [-0.42, 7.97, 7.68], [4.07, 5.96, 7.02], [1.42, 7.96, 9.25], [-8.46, 9.96, 9.17], [2.84, 5.96, 9.14], [1.42, 3.96, 9.26], [-7.1, 13.96, 11.21], [-0.02, 7.95, 11.26], [-0.01, 3.96, 11.26], [-7.08, 9.97, 11.23], [1.41, 3.95, 13.24], [2.83, 5.95, 13.24], [-8.48, 9.96, 13.24], [1.41, 7.96, 13.24], [-7.06, 9.96, 15.24], [0.0, 3.96, 15.24], [0.0, 7.96, 15.24], [-7.06, 13.97, 15.24], [1.41, 7.97, 17.24], [-8.48, 9.97, 17.24], [2.83, 5.97, 17.24], [1.41, 3.97, 17.25], [-7.06, 13.98, 19.24], [0.0, 7.98, 19.25], [0.0, 3.97, 19.25], [-7.06, 9.98, 19.25], [1.41, 3.98, 21.25], [2.83, 5.98, 21.25], [-8.48, 9.99, 21.25], [1.41, 7.99, 21.25], [-7.06, 9.97, 23.25], [-0.02, 3.99, 23.17], [-0.07, 8.01, 23.17], [-7.02, 13.96, 23.23], [1.43, 7.93, 25.09], [-8.46, 9.88, 25.28], [2.91, 6.0, 25.23], [1.56, 3.96, 25.06], [3.89, 6.11, 27.42], [-5.67, 15.84, 27.34], [-0.43, 3.98, 26.28], [-7.53, 9.95, 27.46], [-1.61, 1.96, 7.01], [-0.42, 11.96, 7.69], [-6.07, 7.97, 7.68], [-1.58, 5.96, 7.02], [-4.23, 7.96, 9.25], [2.84, 9.96, 9.17], [-2.81, 5.96, 9.14], [-4.23, 3.96, 9.26], [-1.45, 5.95, 11.21], [-5.67, 7.95, 11.26], [-0.01, 11.97, 11.26], [-1.43, 1.96, 11.23], [-4.24, 3.95, 13.24], [-2.83, 5.95, 13.24], [2.83, 9.96, 13.24], [-4.24, 7.96, 13.24], [-1.41, 1.96, 15.24], [0.0, 11.97, 15.24], [-5.65, 7.96, 15.24], [-1.41, 5.96, 15.24], [-4.24, 7.97, 17.24], [2.83, 9.97, 17.24], [-2.83, 5.97, 17.24], [-4.24, 3.97, 17.25], [-1.41, 5.97, 19.24], [-5.65, 7.98, 19.25], [0.0, 11.98, 19.25], [-1.41, 1.97, 19.25], [-4.24, 3.98, 21.25], [-2.83, 5.98, 21.25], [2.83, 9.99, 21.25], [-4.24, 7.99, 21.25], [-1.4, 1.95, 23.23], [-5.65, 4.01, 23.27], [-5.67, 7.97, 23.23], [-1.45, 5.99, 23.24], [-4.22, 8.03, 25.18], [2.74, 9.97, 25.16], [-2.85, 6.01, 25.25], [-4.23, 4.0, 25.31], [-1.51, 5.9, 27.31], [-0.24, 7.84, 26.77], [-5.56, 4.03, 27.4], [-1.43, 1.88, 27.07], [-2.5, 4.42, 50.58], [-3.14, 2.25, 50.32], [-0.74, 3.52, 50.0], [2.35, 4.64, 49.72], [4.95, 8.33, 49.69], [0.57, 10.69, 49.35], [-1.47, 8.01, 49.24], [-1.84, 5.99, 49.21], [-3.64, 4.13, 48.71], [0.83, 7.3, 48.38], [-1.54, 1.91, 48.72], [0.66, 4.82, 48.52], [-4.57, 6.12, 48.11], [0.79, 2.61, 48.02], [1.34, 8.13, 47.09], [-6.05, 4.96, 47.02], [-10.44, 8.06, 47.15], [0.86, 9.72, 47.29], [2.97, 8.09, 46.96], [-3.6, 5.78, 46.21], [1.29, 2.02, 46.08], [-1.46, 6.31, 45.89], [-3.34, 3.34, 45.7], [0.71, 7.54, 45.7], [-0.77, 2.02, 45.41], [0.57, 4.25, 45.17], [2.28, 5.41, 44.9], [4.06, 8.28, 44.64], [0.57, 11.58, 44.52], [-2.0, 7.59, 44.31], [-2.24, 4.51, 44.24], [2.47, 9.71, 44.2], [-7.9, 8.84, 43.47], [-0.55, 3.62, 43.41], [-0.35, 5.7, 42.69], [-6.5, 7.53, 42.64], [-0.86, 0.78, 42.56], [2.04, 4.54, 42.36], [-2.23, 6.73, 42.25], [-4.33, 4.09, 41.97], [0.82, 10.1, 41.69], [-0.86, 8.09, 41.49], [-1.96, 3.34, 41.14], [1.22, 6.06, 41.18], [3.42, 8.85, 40.99], [1.24, 2.07, 40.8], [-4.86, 6.65, 40.68], [-1.46, 4.13, 39.79], [-0.38, 0.96, 39.77], [-4.81, 4.1, 39.8], [-2.0, 5.68, 39.85], [0.17, 4.15, 39.72], [-9.26, 9.77, 38.89], [-4.3, 6.0, 38.77], [1.36, 10.32, 38.58], [-0.54, 7.31, 38.4], [-2.04, 3.4, 38.43], [2.07, 6.02, 38.09], [3.39, 8.27, 37.89], [-0.54, 1.4, 37.6], [1.23, 4.27, 37.34], [-2.25, 7.58, 37.22], [-4.82, 3.59, 37.01], [-7.89, 8.52, 36.93], [-0.36, 5.71, 36.89], [-2.25, 4.83, 36.17], [-6.2, 7.63, 36.11], [2.48, 9.7, 35.39], [-0.85, 3.52, 35.34], [1.97, 4.78, 35.26], [4.87, 8.54, 35.05], [0.59, 10.73, 34.95], [-1.51, 8.1, 34.67], [-1.98, 6.1, 34.4], [-3.67, 4.06, 34.15], [0.96, 7.3, 33.94], [-1.61, 2.1, 33.89], [0.6, 4.85, 33.71], [-4.52, 6.01, 33.49], [0.85, 2.58, 33.41], [1.32, 8.08, 32.55], [2.53, 5.05, 32.6], [-10.52, 7.94, 32.34], [0.7, 9.58, 32.67], [2.96, 8.15, 32.32], [-3.67, 5.89, 31.61], [-9.83, 9.96, 31.5], [-1.51, 6.28, 31.38], [-3.91, 3.44, 30.74], [0.72, 7.25, 31.29], [-0.9, 2.03, 30.81], [0.54, 4.3, 31.01], [2.22, 5.44, 30.53], [3.59, 8.42, 30.11], [-5.1, 4.15, 29.11], [-2.06, 7.7, 29.94], [-2.21, 4.43, 29.94], [2.03, 9.66, 29.68], [-0.53, 3.47, 29.25], [-5.33, 12.43, 50.58], [-5.96, 10.25, 50.32], [-3.57, 11.53, 50.0], [-6.13, 4.64, 49.72], [-3.53, 8.33, 49.69], [-7.91, 10.69, 49.35], [-9.94, 8.01, 49.24], [-4.66, 14.0, 49.21], [-6.46, 12.14, 48.71], [-7.65, 7.3, 48.38], [-4.37, 9.92, 48.72], [-2.17, 12.83, 48.52], [3.9, 6.12, 48.11], [-2.03, 10.62, 48.02], [-7.14, 8.13, 47.09], [2.42, 4.96, 47.02], [-1.96, 8.06, 47.15], [-7.61, 9.72, 47.29], [-5.51, 8.09, 46.96], [-6.42, 13.79, 46.21], [-1.53, 10.03, 46.08], [-4.29, 14.31, 45.89], [-6.17, 11.35, 45.7], [-7.77, 7.54, 45.7], [-3.6, 10.03, 45.41], [-2.25, 12.26, 45.17], [-6.19, 5.41, 44.9], [-4.42, 8.28, 44.64], [-7.91, 11.58, 44.52], [-10.47, 7.59, 44.31], [-5.07, 12.52, 44.24], [-6.01, 9.71, 44.2], [0.58, 8.84, 43.47], [-3.37, 11.63, 43.41], [-3.17, 13.71, 42.69], [1.98, 7.53, 42.64], [-3.68, 8.78, 42.56], [-0.78, 12.55, 42.36], [-5.06, 14.74, 42.25], [-7.16, 12.1, 41.97], [-7.66, 10.1, 41.69], [-9.34, 8.09, 41.49], [-4.79, 11.35, 41.14], [-7.26, 6.06, 41.18], [-5.06, 8.85, 40.99], [-1.59, 10.07, 40.8], [3.62, 6.65, 40.68], [-4.29, 12.14, 39.79], [-3.21, 8.97, 39.77], [-7.63, 12.1, 39.8], [-4.82, 13.68, 39.85], [-2.65, 12.15, 39.72], [-0.78, 9.77, 38.89], [4.17, 6.0, 38.77], [-7.12, 10.32, 38.58], [-9.02, 7.31, 38.4], [-4.87, 11.4, 38.43], [-6.41, 6.02, 38.09], [-5.09, 8.27, 37.89], [-3.37, 9.41, 37.6], [-1.6, 12.28, 37.34], [-5.08, 15.58, 37.22], [-7.65, 11.59, 37.01], [0.58, 8.52, 36.93], [-3.18, 13.72, 36.89], [-5.07, 12.84, 36.17], [2.28, 7.63, 36.11], [-6.0, 9.7, 35.39], [-3.67, 11.53, 35.34], [-6.51, 4.78, 35.26], [-3.61, 8.54, 35.05], [-7.88, 10.73, 34.95], [-9.98, 8.1, 34.67], [-4.8, 14.1, 34.42], [-6.49, 12.09, 34.14], [-7.61, 7.36, 33.91], [-4.41, 10.06, 33.88], [-2.25, 12.84, 33.67], [4.27, 6.08, 33.45], [-2.09, 10.66, 33.34], [-7.18, 8.12, 32.52], [-6.09, 4.91, 32.45], [-2.02, 8.13, 32.56], [-7.76, 9.66, 32.58], [-5.56, 8.13, 32.37], [-6.3, 13.54, 31.49], [-1.42, 9.9, 31.47], [-4.4, 14.62, 30.66], [-6.26, 11.39, 31.03], [-7.88, 7.37, 31.22], [-3.6, 9.95, 30.67], [-2.41, 12.26, 30.49], [-6.57, 5.68, 30.2], [-4.15, 7.97, 30.08], [-8.16, 11.5, 30.3], [-10.79, 7.95, 29.18], [-5.45, 12.04, 29.13], [-4.45, 9.06, 28.27], [-3.35, 11.09, 28.76]], "largest_force_eV_per_A": 0.067}, "notes_on_the_results": {"warnings": ["Bi₁₂SiO₂₀'s bare levels, and so the dipole, are those of its partly filled plane, and may be far from a real surface's. So may the line-up, where the crystals hardly bond.", "The joined cell has rearranged, moving an atom of O in Bi₁₂SiO₂₀ by 2.1 Å, and another search could end elsewhere.", "The comparison with measurements had no search of the whole zone, and took every spin–orbit shift from r²SCAN, so it doesn't test how the edges of Bi₁₂SiO₂₀ are found here."]}, "run_times": ["structure search with the learned potential PET-MAD and D3 (330 atoms): 1,542 s on 16 vCPUs (AMD EPYC).", "r²SCAN+rVV10 potentials and edges of a bulk crystal in our DFT code, 2 runs (4 to 33 atoms): 7 to 11 s each on 16 vCPUs (AMD EPYC, Intel Xeon).", "HSE06 band edges of a bulk crystal in our DFT code (4 atoms): 9 s on 16 vCPUs (AMD EPYC).", "HSE06 band edges of a bulk crystal in our DFT code (33 atoms): 18 s on 60 vCPUs (AMD EPYC).", "r²SCAN+rVV10 relaxation of a slab in our DFT code, 3 runs (132 to 330 atoms): 196 to 3,074 s each on 16 vCPUs (AMD EPYC).", "r²SCAN+rVV10 single point of a slab in our DFT code, 3 runs (132 to 330 atoms): 131 to 650 s each on 16 vCPUs (AMD EPYC).", "HSE06 band edges of AlGaAs₂, at listed points and over the zone, in our DFT code (4 atoms): 11 s on 16 vCPUs (AMD EPYC).", "HSE06 band edges of Bi₁₂SiO₂₀, at listed points and over the zone, in our DFT code (33 atoms): 38 s on 16 vCPUs (AMD EPYC).", "HSE06 band edges of Bi₁₂SiO₂₀ over the zone, without and with spin–orbit coupling, each started from r²SCAN, in our DFT code (33 atoms): 369 s on 16 vCPUs (Intel Xeon)."]}